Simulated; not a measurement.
{"title": "Ordered monolayers of R–PO(OH)₂ (R = biphenyl-4-yl) on bare monoclinic HfO₂(-111)", "method": "Plane-wave PAW DFT in VASP 6.6.1, at 0 K with no vibrations. rev-vdW-DF2 relaxed the structures, and r²SCAN+rVV10, optB88-vdW and BEEF-vdW are single points on those. The three vdW-DFs use VASP's recommended PAW datasets at 500 eV, and r²SCAN+rVV10 harder ones at 600 eV. The single points have real-space projectors, a dipole correction and on a metal a finer mesh of k-points than the relaxations. Smearing is Gaussian, of 0.15 eV on a metal and otherwise 0.03, and energies are extrapolated to none. At each density, rigid molecules with extended chains were packed from random starts, the learned potential PET-MAD-S with D3 relaxed and varied the best of those, and DFT relaxed the lowest few. The free molecule is the lowest of up to four conformers, with its chain extended. A second search on the potential began from the lowest arrangements of the heads and their protons that it had found with ethyl tails.", "known_errors": "This kind of calculation missed our marks against measured monolayers, each of which was compared at its measured density, or else at the one with the lowest energy per molecule. For 33 layers the change of work function was off by 0.5 to 0.6 eV (69 to 87%, by the functional), mostly too negative, which is about as poor as guessing one value. Only 8 of those were measured from a clean face, and there rev-vdW-DF2 was off by 0.4 eV (56%). The tilts of 22 were off by 23° (109%), mostly too large. The thicknesses of 13 were off by 18%, and the densities of 18 by 19%, both mostly too small. The energies are unchecked. A second, harder search of 55 random layers found a packing over 0.1 eV lower for 3 of them, by up to 0.3 eV (16%). It moved their changes of work function, which depend strongly on the packing, by about 0.14 eV (12%) on average, and by up to 1.6 eV. Finer k-points moved 16 layers' energies by at most 0.02 eV (0.3% on average). The layer is a perfect crystal with at most three molecules in its cell, on a flat face. So small a cell can space the heads unevenly, which overstates a layer's crowding. A real layer has disordered chains, domains and pinholes, and may rebuild the face, as thiolates do on Cu, Ag and Au by binding adatoms. The search started from the stated form of the head, with acidic protons free to move, so another form may be lower. No barrier to forming the layer, or to its falling apart, was calculated. The energies leave out the entropy that a gas loses on binding, and any solvent, so they don't by themselves say which density forms. ", "face": {"name": "bare monoclinic HfO₂(-111)", "made": "The slab was cut from the bulk crystal, with 3 trilayers, of which the lowest is held. Its back is bare and relaxed. It keeps the lattice constants of r²SCAN+rVV10, and was relaxed again in each layer's own cell."}, "molecule": {"formula": "C₁₂H₁₁O₃P", "smiles": "OP(=O)(O)c1ccc(cc1)c1ccccc1", "R": "biphenyl-4-yl"}, "equation": "R–PO(OH)₂ → RPO₃H* + H*", "notation": "* marks what is on the face, and a negative energy is downhill from the clean face and the gas. The H* is on one of the face's anions. A tilt is from the face's normal, and the thickness runs from the clean face's highest atom to each molecule's highest, both other than H, and is averaged over the cell's molecules. The change of work function is that of the vacuum level over the face, against that under the slab. It leaves out band bending.", "layers": [{"molecules_per_nm²": 4.58, "area_per_molecule_Å²": 21.8, "molecules_in_the_cell": 2, "k_points": "3×3", "energy_of_the_equation_per_molecule_eV": {"rev-vdW-DF2": -3.15, "r²SCAN+rVV10": -3.48, "optB88-vdW": -3.56, "BEEF-vdW": -2.3}, "energy_per_area_in_rev-vdW-DF2_eV_per_nm²": -14.4, "change_of_work_function_eV": {"rev-vdW-DF2": -1.61, "r²SCAN+rVV10": -1.56, "optB88-vdW": -1.6, "BEEF-vdW": -1.5}, "tilt_of_each_tail_degrees": [13, 5], "thickness_Å": 10.7, "each_molecule's_bonds_to_the_face_Å": ["O–Hf 2.19", "O–Hf 2.11, O–Hf 2.15"], "packings_relaxed_with_the_potential": 479, "DFT's_other_packings_above_it_eV_per_molecule": [0.01, 0.13, 0.2]}, {"molecules_per_nm²": 2.29, "area_per_molecule_Å²": 43.7, "molecules_in_the_cell": 1, "k_points": "3×3", "energy_of_the_equation_per_molecule_eV": {"rev-vdW-DF2": -3.91, "r²SCAN+rVV10": -4.27, "optB88-vdW": -4.27, "BEEF-vdW": -3.41}, "energy_per_area_in_rev-vdW-DF2_eV_per_nm²": -8.9, "change_of_work_function_eV": {"rev-vdW-DF2": -0.99, "r²SCAN+rVV10": -0.97, "optB88-vdW": -1.0, "BEEF-vdW": -0.93}, "tilt_of_each_tail_degrees": [57], "thickness_Å": 6.9, "each_molecule's_bonds_to_the_face_Å": ["O–Hf 2.11, O–Hf 2.13"], "packings_relaxed_with_the_potential": 215, "DFT's_other_packings_above_it_eV_per_molecule": [0.03, 0.3]}], "between_the_densities": {"molecules_per_nm²_with_the_lowest_energy_per_molecule": {"rev-vdW-DF2": 2.29, "r²SCAN+rVV10": 2.29, "optB88-vdW": 2.29, "BEEF-vdW": 2.29}, "one_density_is_within_0.05_eV_of_the_lowest_in_every_method": true, "energy_of_each_added_molecule_eV": {"from 2.29 to 4.58 per nm²": {"rev-vdW-DF2": -2.4, "r²SCAN+rVV10": -2.7, "optB88-vdW": -2.9, "BEEF-vdW": -1.2}}, "note": "An added molecule's energy is a small difference between two layers, which magnifies their errors several times."}, "structure_of_one_layer": {"molecules_per_nm²": 4.58, "cell_Å": [[6.265, 3.678, 0.0], [-5.605, 3.678, 0.0], [0.0, 0.0, 42.0]], "atoms_Å": ["O -3.95 3.17 1.00 held", "O 4.99 4.09 1.45 held", "O -1.22 4.18 1.55 held", "Hf -2.43 2.31 1.90 held", "O 2.56 4.31 1.95 held", "Hf 3.79 2.56 2.16 held", "Hf 0.65 3.77 2.45 held", "O 1.77 1.99 2.14 held", "Hf -5.03 3.99 2.42 held", "O 0.22 5.78 2.94 held", "O -0.57 2.21 3.15 held", "O -3.36 3.06 3.49 held", "O 3.72 2.88 4.13", "O 1.03 3.84 4.51", "O 0.23 0.26 4.73", "Hf -0.12 5.71 5.07", "O -1.38 4.10 5.27", "Hf -0.29 2.25 5.28", "Hf -3.34 3.48 5.49", "O -2.23 1.68 5.51", "Hf 2.79 3.77 5.75", "O 1.78 1.81 6.04", "O 1.64 5.59 6.28", "O 4.51 2.95 6.62", "O -0.31 2.53 7.34", "O -3.02 3.57 7.68", "O 2.42 3.63 7.86", "Hf 1.40 1.68 8.14", "O -5.39 3.74 8.51", "Hf 1.94 5.59 8.46", "Hf 4.50 3.26 8.68", "O -0.08 5.05 8.49", "Hf -1.27 3.47 8.94", "O -2.30 1.56 9.19", "O -2.49 5.38 9.44", "O 0.48 2.61 9.73", "O -1.54 3.80 11.08", "P -1.31 2.83 12.26", "O 0.16 2.43 12.38", "O -2.25 1.58 12.00", "C -1.85 3.34 13.90", "C -2.85 4.26 14.23", "C -3.23 4.42 15.56", "C -2.65 3.66 16.59", "C -1.67 2.72 16.23", "C -1.26 2.57 14.92", "C -2.96 3.82 18.02", "C -2.96 2.70 18.88", "C -3.13 2.86 20.25", "C -3.30 4.13 20.80", "C -3.30 5.24 19.96", "C -3.14 5.09 18.59", "H -2.40 1.42 11.02", "H -3.33 4.86 13.46", "H -4.01 5.16 15.81", "H -1.18 2.15 17.02", "H -0.46 1.87 14.67", "H -2.85 1.70 18.46", "H -3.15 1.97 20.90", "H -3.42 4.25 21.88", "H -3.39 6.25 20.39", "H -3.09 5.98 17.95", "O 0.95 -1.99 10.54", "P 0.13 -1.01 11.38", "O -1.23 -0.67 10.75", "O 1.04 0.27 11.48", "C -0.12 -1.52 13.08", "C -1.11 -0.81 13.79", "C -1.18 -0.92 15.18", "C -0.29 -1.73 15.89", "C 0.65 -2.49 15.16", "C 0.75 -2.37 13.78", "C -0.38 -1.77 17.37", "C -0.25 -2.96 18.10", "C -0.44 -2.97 19.48", "C -0.72 -1.78 20.17", "C -0.80 -0.58 19.46", "C -0.65 -0.58 18.08", "H 0.61 1.11 11.92", "H -1.81 -0.17 13.26", "H -1.95 -0.37 15.72", "H 1.35 -3.14 15.70", "H 1.51 -2.93 13.23", "H -0.05 -3.89 17.57", "H -0.40 -3.91 20.02", "H -0.87 -1.80 21.25", "H -0.99 0.36 19.98", "H -0.70 0.36 17.52", "H -2.46 5.27 10.42", "H 0.64 2.66 10.71"]}, "run_times": ["rev-vdW-DF2 relaxation of a molecule in VASP, with the learned potential PET-MAD-S choosing the steps, 3 runs (27 atoms): 525 to 1,001 s each on 32 vCPUs (AMD EPYC).", "single points of a molecule in VASP, in rev-vdW-DF2, optB88-vdW, BEEF-vdW (27 atoms): 571 s on 32 vCPUs (AMD EPYC).", "single points of a molecule in VASP, in r²SCAN+rVV10 (27 atoms): 366 s on 32 vCPUs (AMD EPYC).", "search over packings with the learned potential PET-MAD-S and D3, 10 runs (62 to 90 atoms): 637 to 1,208 s each on 32 vCPUs (AMD EPYC, Intel Xeon).", "rev-vdW-DF2 relaxation in VASP, with the learned potential PET-MAD-S choosing the steps, 7 runs (63 to 90 atoms): 582 to 4,886 s each on 32 vCPUs (AMD EPYC).", "rev-vdW-DF2 relaxation in VASP, with the learned potential PET-MAD-S choosing the steps, 3 runs (36 atoms): 626 to 1,187 s each on 16 vCPUs (AMD EPYC, Intel Xeon).", "single points in VASP, in rev-vdW-DF2, optB88-vdW, BEEF-vdW, 2 runs (63 to 90 atoms): 426 to 502 s each on 32 vCPUs (AMD EPYC, Intel Xeon).", "single points in VASP, in r²SCAN+rVV10, 3 runs (36 to 90 atoms): 738 to 1,593 s each on 32 vCPUs (AMD EPYC, Intel Xeon).", "single points in VASP, in rev-vdW-DF2, with spin, 2 runs (63 to 90 atoms): 391 to 422 s each on 32 vCPUs (AMD EPYC, Intel Xeon).", "single points in VASP, in rev-vdW-DF2, optB88-vdW, BEEF-vdW (36 atoms): 1,134 s on 16 vCPUs (AMD EPYC).", "search over packings with the learned potential PET-MAD-S and D3, 10 runs (49 to 63 atoms): 281 to 525 s each on 16 vCPUs (AMD EPYC)."]}